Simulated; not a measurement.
{"series": "Ordered monolayers: R = butyl; bare Ta(110); 5.21 molecules per nm²", "what_changes": "the head", "about": "These values are gathered from the members' own records, and the series may have further members that aren't given here. A pair of members is compared in the methods that have both. The methods disagree on it if two put it in opposite orders, each by more than any stated margin, and it's otherwise too close to tell if one is within that margin. Signs are counted likewise. A percentage is null where the mean size is within the margin. Agreement between methods doesn't show that they're right.", "quantities": [{"quantity": "the energy of the equation, per molecule, in eV", "methods_and_checks": ["Plane-wave PAW DFT in VASP 6.6.1, at 0 K with no vibrations. rev-vdW-DF2 relaxed the structures, and r²SCAN+rVV10, optB88-vdW and BEEF-vdW are single points on those. These calculations missed our marks against measured monolayers, as their changes of work function are off by 69 to 87%, mostly too negative, and their energies are unchecked. A second, harder search of 55 random layers found a packing over 0.1 eV lower for 3 of them, by up to 0.3 eV (16%). It moved their changes of work function, which depend strongly on the packing, by about 0.14 eV (12%) on average, and by up to 1.6 eV."], "members": [{"member": "R–COOH → RCOO* + ½ H₂", "note": "A carboxylate has bent over, and binds through its carbon too, with two single C–O bonds. Its dipole is unlike the upright form's.", "rev-vdW-DF2": -3.44, "r²SCAN+rVV10": -3.79, "optB88-vdW": -3.58, "BEEF-vdW": -2.86}, {"member": "R–C≡CH → RCC* + ½ H₂", "rev-vdW-DF2": -4.02, "r²SCAN+rVV10": -4.42, "optB88-vdW": -4.0, "BEEF-vdW": -3.55}, {"member": "R–NH₂ → RNH₂*", "rev-vdW-DF2": -1.17, "r²SCAN+rVV10": -1.25, "optB88-vdW": -1.31, "BEEF-vdW": -0.83}, {"member": "R–PO(OH)₂ → RPO₃* + H₂", "rev-vdW-DF2": -3.76, "r²SCAN+rVV10": -4.2, "optB88-vdW": -4.03, "BEEF-vdW": -3.19}, {"member": "R–PO(OH)₂ → RPO₃H* + ½ H₂", "rev-vdW-DF2": -3.2, "r²SCAN+rVV10": -3.48, "optB88-vdW": -3.46, "BEEF-vdW": -2.59}, {"member": "R–SH → RS* + ½ H₂", "rev-vdW-DF2": -2.85, "r²SCAN+rVV10": -3.14, "optB88-vdW": -2.89, "BEEF-vdW": -2.43}, {"member": "R–SO₃H → RSO₃* + ½ H₂", "rev-vdW-DF2": -2.64, "r²SCAN+rVV10": -2.91, "optB88-vdW": -2.93, "BEEF-vdW": -2.16}], "agreement": {"margin": 0.1, "all methods": {"on_each_member's_sign": {"agree": 7, "disagree": 0}, "on_each_pair's_order": {"agree": 19, "disagree": 0, "too_close_to_tell": 2}}, "r²SCAN+rVV10 against rev-vdW-DF2": {"on_each_member's_sign": {"agree": 7, "disagree": 0}, "on_each_pair's_order": {"agree": 21, "disagree": 0}, "mean_difference": -0.301, "mean_absolute_difference_as_percent_of_the_mean_size": 10.0, "mean_absolute_difference_in_changes_between_members_as_percent_of_their_mean_size": 12.4}, "optB88-vdW against rev-vdW-DF2": {"on_each_member's_sign": {"agree": 7, "disagree": 0}, "on_each_pair's_order": {"agree": 19, "disagree": 0, "too_close_to_tell": 2}, "mean_difference": -0.16, "mean_absolute_difference_as_percent_of_the_mean_size": 5.5, "mean_absolute_difference_in_changes_between_members_as_percent_of_their_mean_size": 13.3}, "BEEF-vdW against rev-vdW-DF2": {"on_each_member's_sign": {"agree": 7, "disagree": 0}, "on_each_pair's_order": {"agree": 21, "disagree": 0}, "mean_difference": 0.496, "mean_absolute_difference_as_percent_of_the_mean_size": 16.5, "mean_absolute_difference_in_changes_between_members_as_percent_of_their_mean_size": 10.8}}}, {"quantity": "the change of work function, in eV", "methods_and_checks": ["Plane-wave PAW DFT in VASP 6.6.1, at 0 K with no vibrations. rev-vdW-DF2 relaxed the structures, and r²SCAN+rVV10, optB88-vdW and BEEF-vdW are single points on those. These calculations missed our marks against measured monolayers, as their changes of work function are off by 69 to 87%, mostly too negative, and their energies are unchecked. A second, harder search of 55 random layers found a packing over 0.1 eV lower for 3 of them, by up to 0.3 eV (16%). It moved their changes of work function, which depend strongly on the packing, by about 0.14 eV (12%) on average, and by up to 1.6 eV."], "members": [{"member": "R–COOH → RCOO* + ½ H₂", "note": "A carboxylate has bent over, and binds through its carbon too, with two single C–O bonds. Its dipole is unlike the upright form's.", "rev-vdW-DF2": -1.32, "r²SCAN+rVV10": -1.46, "optB88-vdW": -1.24, "BEEF-vdW": -1.2}, {"member": "R–C≡CH → RCC* + ½ H₂", "rev-vdW-DF2": -0.9, "r²SCAN+rVV10": -0.99, "optB88-vdW": -0.84, "BEEF-vdW": -0.79}, {"member": "R–NH₂ → RNH₂*", "rev-vdW-DF2": -2.98, "r²SCAN+rVV10": -3.18, "optB88-vdW": -2.98, "BEEF-vdW": -2.96}, {"member": "R–PO(OH)₂ → RPO₃* + H₂", "rev-vdW-DF2": -2.93, "r²SCAN+rVV10": -3.14, "optB88-vdW": -2.87, "BEEF-vdW": -2.84}, {"member": "R–PO(OH)₂ → RPO₃H* + ½ H₂", "rev-vdW-DF2": -2.8, "r²SCAN+rVV10": -3.0, "optB88-vdW": -2.77, "BEEF-vdW": -2.73}, {"member": "R–SH → RS* + ½ H₂", "rev-vdW-DF2": -2.59, "r²SCAN+rVV10": -2.78, "optB88-vdW": -2.55, "BEEF-vdW": -2.52}, {"member": "R–SO₃H → RSO₃* + ½ H₂", "rev-vdW-DF2": -2.68, "r²SCAN+rVV10": -2.89, "optB88-vdW": -2.65, "BEEF-vdW": -2.59}], "agreement": {"margin": 0.3, "all methods": {"on_each_member's_sign": {"agree": 7, "disagree": 0}, "on_each_pair's_order": {"agree": 13, "disagree": 0, "too_close_to_tell": 8}}, "r²SCAN+rVV10 against rev-vdW-DF2": {"on_each_member's_sign": {"agree": 7, "disagree": 0}, "on_each_pair's_order": {"agree": 13, "disagree": 0, "too_close_to_tell": 8}, "mean_difference": -0.177, "mean_absolute_difference_as_percent_of_the_mean_size": 7.7, "mean_absolute_difference_in_changes_between_members_as_percent_of_their_mean_size": 5.3}, "optB88-vdW against rev-vdW-DF2": {"on_each_member's_sign": {"agree": 7, "disagree": 0}, "on_each_pair's_order": {"agree": 13, "disagree": 0, "too_close_to_tell": 8}, "mean_difference": 0.0429, "mean_absolute_difference_as_percent_of_the_mean_size": 1.9, "mean_absolute_difference_in_changes_between_members_as_percent_of_their_mean_size": 3.4}, "BEEF-vdW against rev-vdW-DF2": {"on_each_member's_sign": {"agree": 7, "disagree": 0}, "on_each_pair's_order": {"agree": 13, "disagree": 0, "too_close_to_tell": 8}, "mean_difference": 0.0814, "mean_absolute_difference_as_percent_of_the_mean_size": 3.5, "mean_absolute_difference_in_changes_between_members_as_percent_of_their_mean_size": 4.1}}}]}